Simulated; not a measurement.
{"formula": "Y4N2Te3", "space_group": "Pnna", "property": "orbital make-up of the electronic states", "method": {"name": "r²SCAN+rVV10, with Löwdin's projections of the states", "program": "our DFT code", "known_error": "In our tests on 61 crystals, our DFT code and VASP agreed within 0.05 eV on a centre and 1 point on a share nine times in ten, but another choice of orbitals often changes a share by 10 to 60% of itself, and typically moves a centre by 0.1 eV, or by 0.3 for an early metal's d and 0.7 for a metal's p."}, "notes": ["Our DFT code projects the states on free atoms' orbitals, made orthogonal by Löwdin's method, and our own script averages over energy, so counts and shares are approximate.", "A shell's centre is the mean energy of the middle 80% of its filled states, over all its element's atoms, and its marks are the means around their 10% and 90% points. Its count includes its share of the bonds, so a formally empty shell has one too.", "What a shell has below the lowest energy that is counted, as in the 2s bands of N, O and F, is left out, so its count can be short.", "Energies are from the valence-band top, and states are counted down to −12 eV, or −17 for Te 5s. A shell may have gaps between its marks, so its centre is a mean and needn't be a level. Weight in a distant band can pull a mark far out, and the centre too.", "The shares of the highest filled and the lowest empty state are means over any states that are degenerate with them. Those within 0.3 eV can differ, since a flatter band nearby can outweigh that state.", "The rest of the states lies in shells that aren't named, such as most elements' outer s, or in no orbital, as between the atoms. Most metals' empty p shells aren't projected on, so their neighbours' counts and shares take in part of that weight.", "The d shell of Y is wide enough to take in part of the neighbours' states, so its weight in the filled states can be too high.", "These states are calculated without spin–orbit coupling, which would split Te 5p.", "The remaining notes are on the crystal's structure and ground state.", "The gap in r²SCAN+rVV10 is typically 20 to 30% too narrow, by our tests."], "values": {"filled_shells": {"Y 4d": {"electrons_per_atom": 1.6, "centre_eV": -2.39, "lower_mark_eV": -6.2, "upper_mark_eV": -1.2}, "N 2p": {"electrons_per_atom": 4.1, "centre_eV": -2.18, "lower_mark_eV": -3.2, "upper_mark_eV": -1.1}, "Te 5s": {"electrons_per_atom": 1.7, "centre_eV": -10.44, "lower_mark_eV": -10.9, "upper_mark_eV": -9.7}, "Te 5p": {"electrons_per_atom": 4.7, "centre_eV": -1.99, "lower_mark_eV": -3.5, "upper_mark_eV": -0.7}}, "shares_within_0.3_eV_of_the_valence_band_top_percent": {"Te 5p": 75, "N 2p": 14, "Y 4d": 7, "the rest": 3}, "shares_within_0.3_eV_of_the_conduction_band_bottom_percent": {"Y 4d": 76, "Te 5p": 6, "N 2p": 3, "Te 5s": 1, "the rest": 14}, "shares_of_the_highest_filled_state_percent": {"Te 5p": 77, "N 2p": 17, "Y 4d": 4, "the rest": 2}, "shares_of_the_lowest_empty_state_percent": {"Y 4d": 78, "Te 5p": 4, "N 2p": 3, "Te 5s": 1, "the rest": 14}}, "structure": {"cell": {"a": 7.246, "b": 11.605, "c": 11.001}, "sites": [["Y", "8e", 0.0238, 0.091, 0.1773], ["Y", "8e", 0.1648, 0.6531, 0.1182], ["N", "4c", 0.25, 0, 0.2746], ["N", "4d", 0.1556, 0.25, 0.25], ["Te", "4c", 0.25, 0, 0.6087], ["Te", "8e", 0.13, 0.1614, 0.9178]], "relaxed_in": "r²SCAN+rVV10", "starting_structure": "a guess, made by putting other elements into another crystal's structure, and relaxing or resizing it with learned potentials"}, "ground_state": {"method": "r²SCAN+rVV10", "program": "our DFT code", "energy_above_hull_meV_per_atom": 1, "magnetic_order": "none"}, "notes_on_the_results": {"notes": ["The remaining notes are on the crystal's structure and ground state.", "Only estimates put some other structures of this formula higher, so one may still be lower. They rest on stored DFT results in our DFT code's r²SCAN and VASP's r²SCAN+rVV10, shifted by a fit to the scale of our DFT code's r²SCAN+rVV10. Only the shift depends on structures that a learned potential relaxed."]}, "run_times": {"this_property": ["Our DFT code, r²SCAN+rVV10 single point with density of states (36 atoms, 36 k-points, 200-point k-mesh for the density of states): 89 s on 16 vCPUs (AMD EPYC)."]}}